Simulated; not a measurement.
{"series": "Selective deposition: MoCp₂H₂ [bis(cyclopentadienyl)dihydridomolybdenum] on a layer of each inhibitor on bare TiN(100)", "what_changes": "the inhibitor", "about": "These values are gathered from the members' own records, and the series may have further members that aren't given here. A pair of members is compared in the methods that have both. The methods disagree on it if two put it in opposite orders, each by more than any stated margin, and it's otherwise too close to tell if one is within that margin. Signs are counted likewise. A percentage is null where the mean size is within the margin. Agreement between methods doesn't show that they're right.", "quantities": [{"quantity": "the whole precursor's adsorption energy on the full layer, in eV", "methods_and_checks": ["Plane-wave PAW DFT on slabs in the DFT code. Learned potentials proposed the structures, r²SCAN+rVV10 converged them, and any other method is a single point on those. Energies have no zero-point terms. Each member has the fastest of its searched reactions, by transition-state theory at 250 °C and 10 Pa, so the sort can change along the series. A product can fall back until its by-product leaves, or until a further step uses it up, which is assumed to take a second. An H atom that splits off an arriving molecule on a metal is assumed not to return. The layer is one packing in a small periodic cell, on an ideal slab, and a missing molecule repeats in every cell. A real layer has a range of gaps, and boundaries and dirt, and can spread aside to make room. A co-reactant can also change it, as by hydrolysing a silane's remaining ligands. So these numbers don't say whether a real film grows. No barrier in a layer has been checked against a measurement. Forty cases on layers were searched again, from another seed and with twice the effort. In r²SCAN+rVV10, 76 bound states moved by 0.06 eV on average (5% of the binding), and three were lower by 0.2 to 0.9 eV. 126 reactions' tops moved by 0.15 eV (13% of their mean distance from the gas's level): 12 were lower by 0.2 to 1.3 eV, and 14 higher by 0.2 to 1.0. So the fastest rate at 250 °C moved over a hundredfold on 17 of 75 faces. Both searches share their potentials and their rules for sites, and can miss the same path. These are calculated steps on ideal slabs, and no forecast of whether or where a film grows, even where the methods agree. A rule that we built on such steps called 22 of 50 published cases of selective deposition rightly (44%), where always saying “no selectivity” gets 25."], "members": [{"member": "AcOH [acetic acid]", "r²SCAN+rVV10": -0.55, "rev-vdW-DF2": -0.42, "optB88-vdW": -0.64}, {"member": "BuSH [butanethiol]", "r²SCAN+rVV10": -0.39, "rev-vdW-DF2": -0.35, "optB88-vdW": -0.53}, {"member": "aniline", "r²SCAN+rVV10": -0.54, "rev-vdW-DF2": -0.47, "optB88-vdW": -0.65}]}, {"quantity": "the energy of the fastest reaction's top on the full layer, from the reactants, in eV"}, {"quantity": "the whole precursor's adsorption energy on the layer with one molecule missing, in eV", "methods_and_checks": ["Plane-wave PAW DFT on slabs in the DFT code. Learned potentials proposed the structures, r²SCAN+rVV10 converged them, and any other method is a single point on those. Energies have no zero-point terms. Each member has the fastest of its searched reactions, by transition-state theory at 250 °C and 10 Pa, so the sort can change along the series. A product can fall back until its by-product leaves, or until a further step uses it up, which is assumed to take a second. An H atom that splits off an arriving molecule on a metal is assumed not to return. The layer is one packing in a small periodic cell, on an ideal slab, and a missing molecule repeats in every cell. A real layer has a range of gaps, and boundaries and dirt, and can spread aside to make room. A co-reactant can also change it, as by hydrolysing a silane's remaining ligands. So these numbers don't say whether a real film grows. No barrier in a layer has been checked against a measurement. Forty cases on layers were searched again, from another seed and with twice the effort. In r²SCAN+rVV10, 76 bound states moved by 0.06 eV on average (5% of the binding), and three were lower by 0.2 to 0.9 eV. 126 reactions' tops moved by 0.15 eV (13% of their mean distance from the gas's level): 12 were lower by 0.2 to 1.3 eV, and 14 higher by 0.2 to 1.0. So the fastest rate at 250 °C moved over a hundredfold on 17 of 75 faces. Both searches share their potentials and their rules for sites, and can miss the same path. These are calculated steps on ideal slabs, and no forecast of whether or where a film grows, even where the methods agree. A rule that we built on such steps called 22 of 50 published cases of selective deposition rightly (44%), where always saying “no selectivity” gets 25."], "members": [{"member": "AcOH [acetic acid]", "r²SCAN+rVV10": -1.2, "rev-vdW-DF2": -1.0, "optB88-vdW": -1.31}, {"member": "BuSH [butanethiol]", "r²SCAN+rVV10": -0.5, "rev-vdW-DF2": -0.45, "optB88-vdW": -0.67}, {"member": "aniline", "r²SCAN+rVV10": -0.52, "rev-vdW-DF2": -0.39, "optB88-vdW": -0.71}]}, {"quantity": "the energy of the fastest reaction's top on the layer with one molecule missing, from the reactants, in eV"}]}